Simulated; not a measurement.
{"series": "Adsorption of fluorinating gases on fluorinated monoclinic HfO₂(-111), with 18.3 F per nm²", "what_changes": "the gas", "about": "These values are gathered from the members' own records, and the series may have further members that aren't given here. A pair of members is compared in the methods that have both. The methods disagree on it if two put it in opposite orders, each by more than any stated margin, and it's otherwise too close to tell if one is within that margin. Signs are counted likewise. A percentage is null where the mean size is within the margin. Agreement between methods doesn't show that they're right.", "quantities": [{"quantity": "adsorption energy, in eV", "methods_and_checks": ["Plane-wave PAW DFT, with one adsorbate in a periodic slab's cell. A learned potential proposed the poses, r²SCAN+rVV10 relaxed the best, and the other functionals took its lowest structure, which they relaxed again on metals and left as it was elsewhere, so another form may be lower in them. Each value is for the lowest structure found in which the adsorbate stays whole, counted from the clean slab and the free adsorbate, and is negative for binding. A member that reacted in every start, or in effect in its lowest structure, is missing. Reactions weren't searched for and no barrier was calculated, so a member with no remark on a lower product may be only metastable too. Members can also differ in their cell, as each one's coverage shows, and unlike surfaces in their slab's thickness and in how fully they're ended."], "members": [{"member": "HF", "note": "0.8 per nm²; F bonded to the surface's Hf at 2.25 Å, hydrogen-bonded, with 1 Hf–F bond of the slab opened; counted from a metastable form of the clean slab; its class is unchecked against measurements", "r²SCAN+rVV10": -0.82, "rev-vdW-DF2": -0.62, "RPBE-D3": -0.36, "HSE06-D3": -0.71, "ωB97M-V": -0.73}, {"member": "F2", "note": "0.8 per nm²; no bond to the surface; counted from a metastable form of the clean slab; the search also met a lower product of a reaction, at -3.20 eV in r²SCAN+rVV10; its class is unchecked against measurements", "r²SCAN+rVV10": -0.22, "rev-vdW-DF2": -0.12, "RPBE-D3": -0.05, "HSE06-D3": -0.09, "ωB97M-V": -0.18}, {"member": "NF3", "note": "0.8 per nm²; N partly bonded to the surface's Hf at 3.12 Å; counted from a metastable form of the clean slab; its class is unchecked against measurements", "r²SCAN+rVV10": -0.34, "rev-vdW-DF2": -0.17, "RPBE-D3": -0.02, "HSE06-D3": -0.22, "ωB97M-V": -0.33}, {"member": "SF4", "note": "0.8 per nm²; F bonded to the surface's Hf at 2.08 Å, with 1 S–F bond much stretched, with 1 Hf–F bond of the slab opened; counted from a metastable form of the clean slab; the search also met a lower product of a reaction, at -1.06 eV in r²SCAN+rVV10; its class is unchecked against measurements; its own record has a doubt", "r²SCAN+rVV10": -1.01, "rev-vdW-DF2": -0.73, "RPBE-D3": -0.39, "HSE06-D3": -0.88, "ωB97M-V": -1.01}, {"member": "SF6", "note": "0.8 per nm²; no bond to the surface; counted from a metastable form of the clean slab; its class is unchecked against measurements", "r²SCAN+rVV10": -0.36, "rev-vdW-DF2": -0.2, "RPBE-D3": -0.14, "HSE06-D3": -0.29, "ωB97M-V": -0.34}, {"member": "ClF3", "note": "0.8 per nm²; F bonded to the surface's Hf at 2.10 Å, with 1 Cl–F bond much stretched, with 1 Hf–F bond of the slab opened; counted from a metastable form of the clean slab; its class is unchecked against measurements; its own record has a doubt", "r²SCAN+rVV10": -1.02, "rev-vdW-DF2": -0.74, "RPBE-D3": -0.38, "HSE06-D3": -0.86, "ωB97M-V": -0.98}, {"member": "XeF2", "note": "0.8 per nm²; F bonded to the surface's Hf at 2.19 Å, with 1 Hf–F bond of the slab opened; counted from a metastable form of the clean slab; its class is unchecked against measurements", "r²SCAN+rVV10": -0.99, "rev-vdW-DF2": -0.74, "RPBE-D3": -0.49, "HSE06-D3": -0.99, "ωB97M-V": -1.08}], "agreement": {"margin": 0.05, "all methods": {"on_each_member's_sign": {"agree": 5, "disagree": 0, "too_close_to_tell": 2}, "on_each_pair's_order": {"agree": 14, "disagree": 0, "too_close_to_tell": 7}}, "rev-vdW-DF2 against r²SCAN+rVV10": {"on_each_member's_sign": {"agree": 7, "disagree": 0}, "on_each_pair's_order": {"agree": 16, "disagree": 0, "too_close_to_tell": 5}, "mean_difference": 0.206, "mean_absolute_difference_as_percent_of_the_mean_size": 30.3, "mean_absolute_difference_in_changes_between_members_as_percent_of_their_mean_size": 19.7}, "RPBE-D3 against r²SCAN+rVV10": {"on_each_member's_sign": {"agree": 5, "disagree": 0, "too_close_to_tell": 2}, "on_each_pair's_order": {"agree": 14, "disagree": 0, "too_close_to_tell": 7}, "mean_difference": 0.419, "mean_absolute_difference_as_percent_of_the_mean_size": 61.6, "mean_absolute_difference_in_changes_between_members_as_percent_of_their_mean_size": 54.7}, "HSE06-D3 against r²SCAN+rVV10": {"on_each_member's_sign": {"agree": 7, "disagree": 0}, "on_each_pair's_order": {"agree": 17, "disagree": 0, "too_close_to_tell": 4}, "mean_difference": 0.103, "mean_absolute_difference_as_percent_of_the_mean_size": 15.1, "mean_absolute_difference_in_changes_between_members_as_percent_of_their_mean_size": 14.2}, "ωB97M-V against r²SCAN+rVV10": {"on_each_member's_sign": {"agree": 7, "disagree": 0}, "on_each_pair's_order": {"agree": 17, "disagree": 0, "too_close_to_tell": 4}, "mean_difference": 0.0157, "mean_absolute_difference_as_percent_of_the_mean_size": 6.1, "mean_absolute_difference_in_changes_between_members_as_percent_of_their_mean_size": 14.9}}}]}